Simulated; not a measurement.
{"formula": "CmRe2O8", "space_group": "Fm-3m", "property": "magnetic ground state among collinear orders", "method": {"name": "r²SCAN", "program": "dft", "known_error": "On compounds of Ce, Yb and the actinides in our tests, it told rightly whether a magnet has a net moment or is an antiferromagnet in 29 of 41, and gave moments to 30 of 43 that have no magnetic order."}, "notes": ["The moments are spins alone, and a site's is that within a sphere whose radius is about 0.4 of its atom's shortest bond.", "The values with spin–orbit coupling rest on a further run, with no atom moved and the spins started along c. All the others leave it out.", "Nearly all the compounds of Cm from which the hull is built are copies of like elements' compounds, so a missing competing phase is likelier than usual.", "Without a U, r²SCAN can turn an insulating oxide or halide with moments into a metal.", "r²SCAN can choose the wrong magnetic order in a metal."], "caution": "Some of these results are doubtful; see the notes after them.", "structure": {"cell": {"a": 9.642}, "sites": [["Cm", "4a", 0, 0, 0], ["Re", "8c", 0.25, 0.25, 0.25], ["O", "32f", 0.1455, 0.1455, 0.1455]], "relaxed_in": "r²SCAN", "starting_structure": "a guess, made by putting other elements into another crystal's structure, with its cell estimated from like compounds, by learned potentials and a fit to DFT's volumes"}, "values": {"magnetic_order": "ferromagnetic", "kind_of_order_is_decided_in_this_method": false, "net_moment_μB_per_formula_unit": 6.49, "magnetisation_T": 0.34, "site_moments_μB": {"Cm": 6.47, "Re": -0.07}, "spin_polarisation_at_fermi_level_percent": -52, "with_spin_orbit": {"sizes_of_spin_moments_μB": {"Cm": 6.29}, "net_spin_moment_μB_per_formula_unit": 6.38}, "without_it_on_the_same_k_points": {"sizes_of_spin_moments_μB": {"Cm": 6.47}, "net_spin_moment_μB_per_formula_unit": 6.49}, "list_of_orders": [{"order": "parallel spins", "energy_meV_per_magnetic_atom": 0}, {"order": "spins opposed in 7/12 of the Cm–Cm pairs at 6.82 Å", "energy_meV_per_magnetic_atom": 4.5}, {"order": "spins opposed in 2/3 of the Cm–Cm pairs at 6.82 Å", "energy_meV_per_magnetic_atom": 10.3}, {"order": "spins opposed in half of the Cm–Cm pairs at 6.82 Å", "energy_meV_per_magnetic_atom": 14.6}]}, "ground_state": {"method": "r²SCAN", "program": "dft", "energy_above_hull_meV_per_atom": 46}, "notes_on_the_results": {"notes": ["By their coarse meshes of k-points, the list's energies can be several meV off.", "The polarisation is averaged over about 0.1 eV, and is negative since it favours the minority spin.", "The magnetic order is undecided, since the lowest states are too close to rank with confidence. One of them has opposed spins and no net moment, and the values are for another.", "This is the lowest state found from eight collinear starts. The list's distances and energies, per Cm, are from rougher runs with fewer k-points, on the structure relaxed from parallel spins. An order that turns over less often, as with two layers up and two down, or unevenly, as with one spin in four, lies closer to parallel spins, at +4.5 meV per Cm in the rougher runs, but isn't counted as the best other state.", "The ground state's Fermi level lies about 0.5 eV above a gap of about 2.7 eV, with 1 electron between them for every 11 atoms."]}}